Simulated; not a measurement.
{"material": "F-43m GaP(100) on Pm-3m PbTiO₃(100)", "family": "junctions of semiconductors and insulators", "design": {"substrate": "PbTiO3 Pm-3m", "film": "GaP", "fit": 1}, "method": "One abrupt interface between two stoichiometric slabs in vacuum, at 0 K, with the film strained to the substrate. Indices are on the axes of each space group's standard setting. Each crystal was relaxed beforehand in r²SCAN+rVV10 in VASP. The learned potential PET-MAD ranked its faces and endings, and with D3 chose the arrangement, and but for magnetic metals and some other magnets set the film's thinning and inner displacements and each slab's far face, which DFT holds as they are. r²SCAN+rVV10 in our DFT code (PAW, 480 eV, dipole correction) relaxed up to 6 Å on each side of the interface, and the same atoms of each slab alone, for up to three pairs of endings. The values are those of the pair with the highest work of separation less the cost of its two cuts, which is the potential's less what the bare slabs gain in DFT. Band edges are those of the unstrained bulk crystals in HSE06, plus any spin–orbit shift from r²SCAN in VASP, lined up by the atoms' potentials in each slab's middle, and followed to the interface along any field there.", "check_against_measurements": {"summary": "The valence offsets were compared with published measurements on 103 pairs, whatever face was measured, and the conduction offsets on 40, many of them derived from measured gaps. They were 0.91 and 0.93 eV off (root mean square). Half of the valence offsets were within 0.38 eV, but 19 missed by over 1 eV, and the worst by 3.9 eV. Sorted afterwards, those with a face that is said to be made neutral by a partly filled plane, or with a warning of a field, did no better than predicting no change, and those with a gap of over 6 eV were about 1.2 eV off. The work and the dipole are unchecked. About a fifth of the library was added after this comparison: most of its magnets, ordered alloys and semimetals, every crystal of over 24 atoms, and those with Pr, Nd or a noble gas.", "properties": {"valence offset": {"bar": "missed, with a mean error in a change of 0.92 eV, against a bar of 0.35 and 1.76 for predicting no change", "least_change_taken_as_resolved": "0.95 eV"}, "conduction offset": {"bar": "missed, with a mean error in a change of 0.70 eV, against a bar of 0.35 and 1.42 for predicting no change", "least_change_taken_as_resolved": "0.95 eV"}}}, "known_limit": "Our DFT code often warns that a k-mesh, which is shifted off Γ, lacks the crystal's symmetry. For 107 bulk crystals with that warning, the HSE06 gaps were within 0.1 eV of VASP's. Its effect on the slabs is untested.", "warnings": ["Nothing tests how far the two crystals would react in time, or whether this interface could be grown. Other faces, endings or oxygen contents can give very different values."], "caution": "Some of these results are doubtful; see the notes after them.", "substrate": {"formula": "PbTiO3", "space_group": "Pm-3m", "lattice_lengths_A": [3.93, 3.93, 3.93], "face": "(100)", "cells_in_the_ending": 1, "outer_planes_before_relaxing": "TiO₂, PbO at 2.0 Å", "on_the_relaxed_bare_face": "each element's outermost atom lies at a depth of 0.0 Å for O, 0.1 Å for Ti and 1.8 Å for Pb", "hse06_gap_eV": 2.71, "r2scan_rvv10_gap_without_spin_orbit_coupling_eV": 1.91, "spin_orbit_coupling_included": true, "bare_ionisation_energy_eV": 6.34, "bare_electron_affinity_eV": 3.63}, "film": {"formula": "GaP", "space_group": "F-43m", "lattice_lengths_A": [5.434, 5.434, 5.434], "face": "(100)", "cells_in_the_ending": 2, "outer_planes_before_relaxing": "Ga, P₂ at 1.4 Å, Ga₂ at 2.7 Å", "on_the_relaxed_bare_face": "each element's outermost atom lies at a depth of 0.0 Å for Ga and 0.2 Å for P", "note": "The lattice lengths are the unstrained crystal's, and the bare levels the strained film's.", "hse06_gap_eV": 2.21, "r2scan_rvv10_gap_without_spin_orbit_coupling_eV": 1.79, "spin_orbit_coupling_included": true, "bare_ionisation_energy_eV": 5.41, "bare_electron_affinity_eV": 3.2}, "fit": "2 cells of GaP(100) on 2 of PbTiO₃(100), with [001] along [011], in 30.9 Å² and 78 atoms; the film is strained by +2.3% and +2.3% in the plane and −2.1% along its normal", "values": {"valence_offset_eV": 1.48, "conduction_offset_eV": 0.98, "work_of_separation_J_per_m2": 1.34, "shortest_distance_across_A": 1.87, "interface_dipole_eV": 0.55, "alignment": "staggered (type II), with the lower conduction edge in PbTiO₃ and the higher valence edge in GaP"}, "standard_errors": {}, "definitions": {"valence_offset_eV": "The film's valence edge less the substrate's.", "conduction_offset_eV": "The film's conduction edge less the substrate's.", "work_of_separation_J_per_m2": "The energy to part the interface into two relaxed slabs, with the film still strained.", "shortest_distance_across_A": "The shortest distance between an atom of the substrate and one of the film.", "interface_dipole_eV": "How far joining raises the film's levels against the substrate's, from where a common vacuum level puts them."}, "search": ["the learned potential PET-MAD, with D3's dispersion, relaxed 32 placings of 4 pairs of endings, and has a work of separation of 1.30 J/m² for this one", "PbTiO₃ ends, before relaxing and in one cell of its face, in TiO₂, PbO at 2.0 Å", "GaP(100) is made neutral by a partly filled outer plane, and ends, before relaxing and in 2 cells of its face, in Ga, P₂ at 1.4 Å, Ga₂ at 2.7 Å"], "other_endings": ["in the same DFT with PbTiO₃ ending in PbO, TiO₂ at 2.0 Å, which ranks 0.44 J/m² behind: valence offset +1.51 eV, conduction offset +1.01 eV, dipole +1.61 eV and work of separation 0.86 J/m², with a bare ionisation energy of 5.31 eV for PbTiO₃ and Ga–O nearest across (its joined cell's furthest atom, of Ga, moved 0.55 Å)", "in the same DFT with GaP ending in P, Ga₂ at 1.4 Å, P₂ at 2.7 Å, which ranks 0.96 J/m² behind: valence offset +1.94 eV, conduction offset +1.45 eV, dipole +2.30 eV and work of separation 0.74 J/m², with a bare ionisation energy of 6.70 eV for GaP and P–O nearest across (its joined cell's furthest atom, of Ga, moved 0.53 Å; less sure, for a field in a slab and states deep in a bare slab's gap)"], "bonding": "shortest distance across 1.87 Å (Ga–O, the film's atom first); contacts within 1.17 times their covalent radii and 0.7 Å of both atoms' shortest: Ga–O 3.2 per nm² at 1.87 Å, P–Ti 6.5 per nm² at 2.72–2.73 Å", "structure": {"cell_A": [[3.93, 3.93, 0.0], [-3.93, 3.93, 0.0], [0.0, 0.0, 50.4]], "symbols": "Pb O Ti O O Pb O Ti O O Pb O Ti O O Pb O Ti O O Pb O Ti O O Pb O Ti O O Pb O Ti O O Pb O Ti O O Pb O Ti O O Pb O Ti O O Ga P P Ga Ga P P Ga Ga P P Ga Ga P P Ga Ga P P Ga Ga P P Ga Ga P P Ga", "substrate_atoms": 50, "positions_from_the_learned_potential_A": [[-3.49, 3.98, 6.97], [1.83, 1.96, 6.96], [-1.84, 5.92, 8.83], [-0.04, 1.93, 8.88], [-2.09, 3.92, 8.84], [-3.72, 3.96, 10.89], [1.88, 1.95, 10.86], [1.96, 1.96, 12.82], [0.0, 1.96, 12.82], [-1.96, 3.93, 12.82], [0.0, 0.0, 14.78], [1.96, 1.96, 14.78], [1.96, 1.96, 16.75], [0.0, 1.96, 16.75], [-1.96, 3.93, 16.75], [0.0, 0.0, 18.71], [1.96, 1.96, 18.71], [1.89, 2.02, 20.65], [0.04, 1.97, 20.66], [-1.93, 3.9, 20.73], [3.73, 3.97, 22.69], [2.05, 2.06, 22.65], [1.83, 1.88, 24.53], [0.06, 1.95, 24.55], [-1.92, 3.92, 24.42], [0.44, 3.98, 6.97], [1.83, 5.89, 6.96], [-1.84, 1.99, 8.83], [-0.04, 5.86, 8.88], [1.84, 3.92, 8.84], [0.21, 3.96, 10.89], [1.88, 5.88, 10.86], [-1.96, 1.96, 12.82], [0.0, 5.89, 12.82], [1.96, 3.93, 12.82], [0.0, 3.93, 14.78], [-1.96, 1.96, 14.78], [-1.96, 1.96, 16.75], [0.0, 5.89, 16.75], [1.96, 3.93, 16.75], [0.0, 3.93, 18.71], [-1.96, 1.96, 18.71], [1.9, 5.94, 20.65], [0.04, 5.82, 20.66], [2.06, 3.9, 20.62], [-0.12, 4.0, 22.67], [2.02, 5.75, 22.64], [1.83, 6.0, 24.53], [0.06, 5.88, 24.56], [2.05, 3.92, 24.77], [0.09, 1.96, 43.44], [1.83, 5.9, 43.32], [-1.66, 5.89, 43.32], [-1.88, 3.93, 41.9], [2.05, 3.93, 41.9], [-3.85, 3.93, 40.54], [0.08, 3.93, 40.54], [0.08, 1.97, 39.22], [0.08, 5.89, 39.22], [-1.88, 1.96, 37.89], [-1.88, 5.89, 37.89], [-1.88, 3.93, 36.56], [2.05, 3.93, 36.56], [-3.85, 3.93, 35.23], [0.08, 3.93, 35.23], [0.08, 1.96, 33.9], [0.08, 5.89, 33.9], [-1.88, 1.96, 32.57], [-1.88, 5.89, 32.57], [-1.89, 3.93, 31.24], [2.05, 3.93, 31.25], [-3.86, 3.93, 29.92], [0.09, 3.93, 29.93], [0.09, 1.97, 28.58], [0.09, 5.88, 28.58], [-1.88, 2.16, 27.24], [-1.88, 5.69, 27.24], [2.09, 3.93, 26.65]], "relaxed_positions_A": [[-3.49, 3.98, 6.97], [1.83, 1.96, 6.96], [-1.84, 5.92, 8.83], [-0.04, 1.93, 8.88], [-2.09, 3.92, 8.84], [-3.72, 3.96, 10.89], [1.88, 1.95, 10.86], [1.96, 1.96, 12.82], [0.0, 1.96, 12.82], [-1.96, 3.93, 12.82], [0.0, 0.0, 14.78], [1.96, 1.96, 14.78], [1.96, 1.96, 16.75], [0.0, 1.96, 16.75], [-1.96, 3.93, 16.75], [0.0, 0.0, 18.71], [1.96, 1.96, 18.71], [1.89, 2.01, 20.65], [0.04, 1.96, 20.66], [-1.93, 3.91, 20.72], [3.74, 3.97, 22.69], [2.05, 2.05, 22.65], [1.82, 1.88, 24.54], [0.05, 1.95, 24.57], [-1.92, 3.93, 24.42], [0.44, 3.98, 6.97], [1.83, 5.89, 6.96], [-1.84, 1.99, 8.83], [-0.04, 5.86, 8.88], [1.84, 3.92, 8.84], [0.21, 3.96, 10.89], [1.88, 5.88, 10.86], [-1.96, 1.96, 12.82], [0.0, 5.89, 12.82], [1.96, 3.93, 12.82], [0.0, 3.93, 14.78], [-1.96, 1.96, 14.78], [-1.96, 1.96, 16.75], [0.0, 5.89, 16.75], [1.96, 3.93, 16.75], [0.0, 3.93, 18.71], [-1.96, 1.96, 18.71], [1.89, 5.94, 20.66], [0.04, 5.83, 20.66], [2.05, 3.91, 20.62], [-0.12, 3.99, 22.69], [2.02, 5.76, 22.64], [1.83, 6.0, 24.54], [0.05, 5.88, 24.58], [2.03, 3.92, 24.76], [0.09, 1.96, 43.48], [1.83, 5.9, 43.36], [-1.66, 5.89, 43.36], [-1.88, 3.93, 41.94], [2.05, 3.93, 41.94], [-3.85, 3.93, 40.58], [0.08, 3.93, 40.58], [0.08, 1.97, 39.26], [0.08, 5.89, 39.26], [-1.88, 1.96, 37.93], [-1.88, 5.89, 37.93], [-1.88, 3.93, 36.6], [2.05, 3.93, 36.6], [-3.85, 3.93, 35.27], [0.08, 3.93, 35.27], [0.08, 1.96, 33.94], [0.08, 5.89, 33.94], [-1.88, 1.96, 32.61], [-1.88, 5.89, 32.61], [-1.88, 3.93, 31.27], [2.05, 3.93, 31.28], [-3.86, 3.92, 29.94], [0.09, 3.93, 29.96], [0.1, 1.97, 28.61], [0.1, 5.88, 28.6], [-1.87, 2.16, 27.25], [-1.87, 5.69, 27.25], [2.1, 3.92, 26.63]], "largest_force_eV_per_A": 0.059}, "notes_on_the_results": {"warnings": ["GaP's bare levels, and so the dipole, are those of its partly filled plane, and may be far from a real surface's. So may the line-up, where the crystals hardly bond."]}, "run_times": ["structure search with the learned potential PET-MAD and D3 (78 atoms): 185 s on 16 vCPUs (Intel Xeon).", "r²SCAN+rVV10 potentials and edges of a bulk crystal in our DFT code, 2 runs (2 to 5 atoms): 3 to 7 s each on 16 vCPUs (AMD EPYC).", "HSE06 band edges of a bulk crystal in our DFT code, 2 runs (2 to 5 atoms): 5 to 8 s each on 16 vCPUs (AMD EPYC, Intel Xeon).", "r²SCAN+rVV10 relaxation of a slab in our DFT code, 7 runs (28 to 78 atoms): 38 to 227 s each on 16 vCPUs (AMD EPYC).", "r²SCAN+rVV10 single point of a slab in our DFT code, 7 runs (28 to 78 atoms): 15 to 81 s each on 16 vCPUs (AMD EPYC, Intel Xeon)."]}